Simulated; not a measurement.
{"property": "local vibrational modes of a defect", "host": "quartz-type GeO₂", "formula": "GeO2", "defect": "Y on a site of Ge paired with an interstitial H", "symbol": "Y_Ge–H_i", "charge": "0", "space_group_of_the_host": "P3_121", "series": ["Local modes of an interstitial H paired with another defect, in quartz-type GeO₂", "Local modes of Y_Ge–H_i in quartz-type GeO₂, by charge", "Local modes of Y_Ge–H_i(0) across hosts"], "method": "Every value is calculated by DFT, and not measured, in the plane-wave PAW program VASP 6.6.1, and is in the meta-GGA r²SCAN unless it's under another method's name. The cell has 126 sites, on the lattice of r²SCAN in our DFT code, with one mean-value k-point, a cutoff of 500 eV and the PAW files Ge_d, H_GW, O_GW_new and Y_sv. Each run began with a rough one in PBEsol. The form and spin that it starts from were the lowest at this charge in HSE06, in a search of many sites, shapes and spins in our DFT code, on an earlier build, in which this charge is stable for some Fermi levels. That leaves out states whose carrier spreads into the host's bands. Such a search misses a lower form in about 4% of cases. r²SCAN relaxed that start, and moved the light atom (H#1) by ±0.02 Å along three axes. The other force constants began as the perfect supercell's in r²SCAN, with guessed springs for new bonds. Those that a local mode needs were then calculated, by further moves along it, until at least 95% of it lay along calculated moves. That analysis is by our own code. To compare methods, r²SCAN, the screened hybrid HSE06 and the GGAs PBEsol and RPBE were each set to relax the defect in a cell of 72 sites with one k-point, and to move it there along the highest of those modes, up to three (only the highest of a degenerate set), allowing for a small change in their shape. All keep that one lattice. Each method's own would change its values. A stretch's anharmonic levels solve Schrödinger's equation on r²SCAN's curve along that mode alone. That leaves out its coupling to bends, rotation and the neighbours' own motion, which matters most for H between two atoms or in a strong hydrogen bond. There is no dispersion term, spin–orbit coupling, temperature or zero-point expansion of the lattice.", "lab_check": "For modes of H, r²SCAN passed a check against 43 measured lines, mostly stretches, in Si, Ge, III–V and II–VI compounds and oxides. Taking the anharmonic fundamental where one is given, it was 3.3% off on average and 12% at worst, and its changes between defects in one host were 15% off, with the right sign in all 61 that were over 3%. Ten of those stretches have only a harmonic value, which was 5% too high on average. With the same anharmonic shifts, HSE06 was about 4% off (mostly too high), PBEsol 6% (mostly too low) and RPBE 3%. Over both H and heavier atoms, 45 isotope shifts were 4.6% off. Most of the measured lines were read in abstracts, reviews and tables, and no mode in a gap of the host's bands was among them.", "known_error": "Most defects' modes in such crystals differ by under 3% between this cell and a smaller one. But among those for which the smaller was given up, as here, they differed by up to 15%, and no cell larger than this one was tried. Harder PAW files at 950 eV changed 115 defects' modes by 0.5% on average and 7% at most. Moving every atom changed three defects' by at most 0.2%. A mode near a band's edge can count as local in one cell and not in another, and one can be missed if it's weakly localised, above all in a gap, or if it lies mostly on a displaced neighbour. Under 1,000 cm⁻¹ HSE06's values, which come from its forces, are now and then rough. ", "definitions": "A local mode here lies outside the perfect crystal's phonon bands (over 1% above their top, or in a gap and 2.5% clear of them), and has at least 30% of its kinetic energy on the light atoms and their neighbours. The defect's other atoms may have modes of their own, which are given apart, and only where they were calculated and lie over 2% above the bands. The point group is that of the atoms within about 3 Å of the defect, to 0.05 Å. Modes that it makes degenerate are given as one, at their mean, since the cell's shape and its k-points can split them, and can lower the point group too. Wavenumbers are harmonic unless they're called anharmonic, and are for each element's commonest isotope. Whether a mode shows in infrared absorption or Raman scattering isn't calculated. A light atom's force constants and own wavenumbers are with every other atom held, along its three principal axes, and aren't lines of a spectrum. Its quartiles are those of the wavenumbers among which its kinetic energy along that axis is shared once all atoms move. Inside the host's bands these are rough, since they rest mostly on the perfect crystal's force constants, and are no sharp lines. A small v is a vacancy.", "notes": ["The perfect host's force constants were calculated with the PAW file Ge_d_GW in place of Ge_d.", "A smaller cell, of 72 sites, was tried first and given up. A light atom's bond came out 0.6% off the search's."], "structure_in_r²SCAN": {"shape": "One H lies between the sites, with 1 O at 0.98 Å. One Y lies 0.38 Å from a 4-fold site of Ge, with 5 O at 2.07 to 3.02 Å. Those two atoms are 2.81 Å apart.", "point_group": "C1", "atoms_Å": {"H#1": "0.000 0.000 0.000", "O#2": "0.012 0.950 -0.252", "Y#3": "1.245 2.184 1.266", "O#4": "0.068 -1.960 0.491", "Ge#5": "-1.623 1.407 -0.835"}, "largest_force_left_eV/Å": 0.004}, "electrons_in_r²SCAN": {"net_spin_μB": 0, "least_gap_within_one_spin_at_the_k_point_eV": 4.04, "energies_of_other_net_spins_above_it_unrelaxed_with_72_sites_and_one_k_point_eV": {"2 μB": 4.33}}, "top_of_the_host's_phonon_bands_in_r²SCAN": "985 cm⁻¹, from the force constants of a perfect cell of 126 sites. Those lack the long-range field of the longest longitudinal optical waves, which may lie higher, or in a gap. Without that field a gap among the optical bands can also close, and a mode in it then isn't listed.", "local_modes": [{"r²SCAN_wavenumber_cm⁻¹": 3439, "degeneracy": 1, "lies": "249% above the host's phonon bands", "motion": "It mainly stretches O#2–H#1.", "shares_of_its_kinetic_energy": {"H#1": 0.94, "O#2": 0.06}, "moves_for_a_longest_of_1": {"H#1": "0.00 -0.97 0.25", "O#2": "0.00 0.06 -0.02"}, "changes_of_bonds_with_those_moves": {"H#1–O#2": 1.06}, "direction_of_H#1's_move": "75° from the c axis", "isotopes_in_r²SCAN": [{"change": "D in place of H at H#1", "wavenumber_cm⁻¹": 2505, "shift_cm⁻¹": -933.8, "ratio_of_H's_to_D's": 1.373}, {"change": "¹⁸O in place of ¹⁶O at O#2", "wavenumber_cm⁻¹": 3427, "shift_cm⁻¹": -11.4}], "anharmonic_in_r²SCAN": {"fundamental_cm⁻¹": 3206, "change_from_the_harmonic_%": -6.8, "first_overtone_cm⁻¹": 6153, "fundamental_with_D_cm⁻¹": 2384, "ratio_of_H's_to_D's": 1.345, "change_in_O#2–H#1_in_Å_and_energy_in_eV": ["-0.259 2.871", "-0.129 0.484", "0.000 0.000", "0.129 0.251", "0.259 0.735", "0.388 1.209", "0.518 1.565"], "notes": ["Of the terms that are left out, the neighbours' giving way to its mean pull would by itself lower it by roughly 3%."]}, "by_method_with_72_sites_and_one_k_point_cm⁻¹": {"r²SCAN": 3357, "HSE06": 3440, "PBEsol": 3069, "RPBE": 3283}, "methods'_range_as_%_of_their_mean": 11.3}, {"r²SCAN_wavenumber_cm⁻¹": 1135, "degeneracy": 1, "lies": "15% above the host's phonon bands", "motion": "H#1 moves across its bond to O#2: a bend, or wag.", "shares_of_its_kinetic_energy": {"H#1": 0.91, "O#2": 0.07}, "moves_for_a_longest_of_1": {"H#1": "-0.94 -0.06 -0.33", "O#2": "0.06 0.03 0.02"}, "direction_of_H#1's_move": "71° from the c axis", "isotopes_in_r²SCAN": [{"change": "D in place of H at H#1", "no_value": "It then mixes with other modes, or no longer counts as local."}, {"change": "¹⁸O in place of ¹⁶O at O#2", "wavenumber_cm⁻¹": 1131, "shift_cm⁻¹": -4.4}], "by_method_with_72_sites_and_one_k_point_cm⁻¹": {"r²SCAN": 1155, "HSE06": 1173, "PBEsol": 1153, "RPBE": 1143}, "methods'_range_as_%_of_their_mean": 2.6}, {"r²SCAN_wavenumber_cm⁻¹": 672, "degeneracy": 1, "lies": "in the gap between the host's phonon bands, from 613 to 855 cm⁻¹", "motion": "It's mostly a motion of other atoms, with under a tenth of its kinetic energy on H#1.", "shares_of_its_kinetic_energy": {"O#2": 0.72, "Ge#5": 0.15, "H#1": 0.08}, "moves_for_a_longest_of_1": {"H#1": "-0.83 0.37 0.41", "O#2": "-0.66 0.18 -0.33", "Ge#5": "0.15 -0.05 0.05"}, "isotopes_in_r²SCAN": [{"change": "D in place of H at H#1", "wavenumber_cm⁻¹": 650, "shift_cm⁻¹": -21.5, "ratio_of_H's_to_D's": 1.033}, {"change": "¹⁸O in place of ¹⁶O at O#2", "wavenumber_cm⁻¹": 645, "shift_cm⁻¹": -26.8}], "by_method_with_72_sites_and_one_k_point_cm⁻¹": {"r²SCAN": 681, "HSE06": 691, "PBEsol": 674, "RPBE": 648}, "methods'_range_as_%_of_their_mean": 6.3}, {"r²SCAN_wavenumber_cm⁻¹": 381, "degeneracy": 1, "lies": "in the gap between the host's phonon bands, from 330 to 444 cm⁻¹", "motion": "It's mostly a motion of other atoms, with under a tenth of its kinetic energy on H#1.", "shares_of_its_kinetic_energy": {"O#2": 0.67, "Y#3": 0.07, "Ge#5": 0.06, "H#1": 0.04}, "moves_for_a_longest_of_1": {"H#1": "0.57 0.78 0.24", "O#2": "0.10 0.85 0.47", "Y#3": "-0.06 -0.08 -0.09", "Ge#5": "0.12 -0.06 0.01"}, "isotopes_in_r²SCAN": [{"change": "D in place of H at H#1", "wavenumber_cm⁻¹": 372, "shift_cm⁻¹": -9.1, "ratio_of_H's_to_D's": 1.025}, {"change": "¹⁸O in place of ¹⁶O at O#2", "wavenumber_cm⁻¹": 367, "shift_cm⁻¹": -14.4}]}], "light_atoms_in_r²SCAN": [{"atom": "H#1", "neighbours_Å": {"O#2": 0.983}, "nearest_N_O_or_F_that_it_faces": "O#4, at 2.02 Å from it and 3.00 Å from O#2, with an angle of 177° at the H", "principal_axes": [{"axis": "0.00 -0.97 0.25", "force_constant_eV/Å²": 41.2, "own_wavenumber_cm⁻¹": 3335, "quartiles_cm⁻¹": [3440, 3440, 3440]}, {"axis": "0.94 0.09 0.32", "force_constant_eV/Å²": 4.46, "own_wavenumber_cm⁻¹": 1097, "quartiles_cm⁻¹": [1140, 1140, 1140]}, {"axis": "-0.34 0.24 0.91", "force_constant_eV/Å²": 1.24, "own_wavenumber_cm⁻¹": 579, "quartiles_cm⁻¹": [570, 600, 610]}], "harmonic_zero_point_energy_saved_by_D_meV": 88}], "bonds_by_method_with_72_sites_and_one_k_point_Å": {"H#1–O#2": {"r²SCAN": 0.987, "HSE06": 0.982, "PBEsol": 1.009, "RPBE": 0.993}, "H#1···O#4": {"r²SCAN": 1.925, "HSE06": 1.93, "PBEsol": 1.812, "RPBE": 1.92}}, "host_crystal": {"primitive_cell_Å": ["4.9873 0.0000 0.0000", "-2.4936 4.3191 0.0000", "0.0000 0.0000 5.6746"], "supercell_matrices": {"126 sites": [[0, 1, -2], [2, -1, 0], [-3, -2, 0]], "72 sites": [[-1, -2, -1], [1, 2, -1], [2, 0, 1]]}}, "run_times": ["r²SCAN relaxation, force constants and local modes, in VASP, in the small cell (73 atoms): 5,554 s on 16 vCPUs (AMD EPYC).", "r²SCAN relaxation, force constants and local modes, in VASP, in the main cell (127 atoms): 20,664 s on 16 vCPUs (Intel Xeon).", "r²SCAN relaxation and displacements, in VASP, in the small cell (73 atoms): 2,638 s on 16 vCPUs (AMD EPYC).", "HSE06 relaxation and displacements, in VASP, in the small cell (73 atoms): 5,307 s on 32 vCPUs (AMD EPYC).", "PBEsol relaxation and displacements, in VASP, in the small cell (73 atoms): 862 s on 16 vCPUs (AMD EPYC).", "RPBE relaxation and displacements, in VASP, in the small cell (73 atoms): 835 s on 16 vCPUs (Intel Xeon).", "r²SCAN single point at another spin, in VASP, in the small cell (73 atoms): 338 s on 16 vCPUs (AMD EPYC)."]}